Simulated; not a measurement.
{"series": "W clusters on TiN(111), with a full layer of O in the places of the next N, and H on one O in three", "what_changes": "the number of atoms", "about": "These values are gathered from the members' own records, and the series may have further members that aren't given here. A pair of members is compared in the methods that have both. The methods disagree on it if two put it in opposite orders, each by more than any stated margin, and it's otherwise too close to tell if one is within that margin. Signs are counted likewise. A percentage is null where the mean size is within the margin. Agreement between methods doesn't show that they're right.", "quantities": [{"quantity": "heaped less flat, for the whole cluster (positive if flat is lower), in eV", "methods_and_checks": ["Slab DFT in our DFT code, on the lowest flat and heaped clusters that a search with learned potentials and DFT found. Each semilocal method relaxed those, and any hybrid's or VASP's values are single points. A positive binding is a gain. One that breaks or much stretches a bond of the slab counts as reacted, and is used only where no other was found, or where most clusters react. A cluster is heaped if an atom sits on top of others, or stands over 1.2 Å above one and clearly further from the slab, so an upright one counts. Any other is called flat, and can be tilted, puckered or even three-dimensional. Either may be a saddle. This method missed our own marks against measurements. In r²SCAN+rVV10, dimers' binding on metals had a median error of 47% (0.09 eV; always guessing the measured median gives 34%), too strong in 6 of 14, with the right sign in 10 of 11 changes over 0.1 eV. Lone atoms' binding, nearly all on metals, had a median error of 26% (0.53 eV; always guessing the measured median gives 15%), too strong in 21 of 26, with the right sign in 48 of 62 changes over 0.1 eV. Whether the flat cluster of six is the lower gave the observed wetting in 50 of 59 pairs, and wrongly said 'wets' in 9 and 'does not wet' in 0, while guessing that metals alone are wetted gets 50. No nitride, silica or passivated face was among these. The search can miss a form's lowest cluster, and the slab, its mesh or a sheet's cell can be too small. A search of twice the effort from another seed, on 25 random pairs whose surface mostly stays intact, ended over 0.1 eV lower for 8 of 129 structures and as much higher for 1 (by at most 1.2 eV, or 11% of that one's binding against free atoms). It found 6 forms that the first hadn't, and missed 3. With a denser mesh (and a metal one layer thicker) or a wider sheet, the binding per atom of 12 clusters of four against free atoms moved by at most 0.09 eV (2%). Heaped less flat moved by at most 0.11 eV (10% of its mean size), but for one case whose new search missed the lowest heap, by 2.0 eV."], "members": [{"member": "2 atoms", "note": "A reacted structure lies 3.3 eV lower in r²SCAN+rVV10. Its own record lists doubts.", "r²SCAN+rVV10": 0.49, "RPBE": 0.16, "PBEsol": 0.16}, {"member": "3 atoms", "note": "Its flat form's atoms differ in height by 1.2 Å, so that form isn't a level layer. A reacted structure lies 3.4 eV lower in r²SCAN+rVV10. Its own record lists doubts.", "r²SCAN+rVV10": -0.01, "RPBE": 0.03, "PBEsol": 0.01}, {"member": "5 atoms", "note": "Its flat form's atoms differ in height by 1.2 Å, so that form isn't a level layer. A reacted structure lies 2.4 eV lower in r²SCAN+rVV10. Its own record lists doubts.", "r²SCAN+rVV10": -1.46, "RPBE": -1.91, "PBEsol": -1.84}], "agreement": {"margin": 0.05, "all methods": {"on_each_member's_sign": {"agree": 2, "disagree": 0, "too_close_to_tell": 1}, "on_each_pair's_order": {"agree": 3, "disagree": 0}}, "RPBE against r²SCAN+rVV10": {"on_each_member's_sign": {"agree": 2, "disagree": 0, "too_close_to_tell": 1}, "on_each_pair's_order": {"agree": 3, "disagree": 0}, "mean_difference": -0.247, "mean_absolute_difference_as_percent_of_the_mean_size": 41.8, "mean_absolute_difference_in_changes_between_members_as_percent_of_their_mean_size": 25.1}, "PBEsol against r²SCAN+rVV10": {"on_each_member's_sign": {"agree": 2, "disagree": 0, "too_close_to_tell": 1}, "on_each_pair's_order": {"agree": 3, "disagree": 0}, "mean_difference": -0.23, "mean_absolute_difference_as_percent_of_the_mean_size": 37.2, "mean_absolute_difference_in_changes_between_members_as_percent_of_their_mean_size": 20.5}}}, {"quantity": "binding of the last atom, against a lone adatom, in eV", "methods_and_checks": ["Slab DFT in our DFT code, on the lowest flat and heaped clusters that a search with learned potentials and DFT found. Each semilocal method relaxed those, and any hybrid's or VASP's values are single points. A positive binding is a gain. One that breaks or much stretches a bond of the slab counts as reacted, and is used only where no other was found, or where most clusters react. A cluster is heaped if an atom sits on top of others, or stands over 1.2 Å above one and clearly further from the slab, so an upright one counts. Any other is called flat, and can be tilted, puckered or even three-dimensional. Either may be a saddle. This method missed our own marks against measurements. In r²SCAN+rVV10, dimers' binding on metals had a median error of 47% (0.09 eV; always guessing the measured median gives 34%), too strong in 6 of 14, with the right sign in 10 of 11 changes over 0.1 eV. Lone atoms' binding, nearly all on metals, had a median error of 26% (0.53 eV; always guessing the measured median gives 15%), too strong in 21 of 26, with the right sign in 48 of 62 changes over 0.1 eV. Whether the flat cluster of six is the lower gave the observed wetting in 50 of 59 pairs, and wrongly said 'wets' in 9 and 'does not wet' in 0, while guessing that metals alone are wetted gets 50. No nitride, silica or passivated face was among these. The search can miss a form's lowest cluster, and the slab, its mesh or a sheet's cell can be too small. A search of twice the effort from another seed, on 25 random pairs whose surface mostly stays intact, ended over 0.1 eV lower for 8 of 129 structures and as much higher for 1 (by at most 1.2 eV, or 11% of that one's binding against free atoms). It found 6 forms that the first hadn't, and missed 3. With a denser mesh (and a metal one layer thicker) or a wider sheet, the binding per atom of 12 clusters of four against free atoms moved by at most 0.09 eV (2%). Heaped less flat moved by at most 0.11 eV (10% of its mean size), but for one case whose new search missed the lowest heap, by 2.0 eV."], "members": [{"member": "2 atoms", "note": "A reacted structure lies 3.3 eV lower in r²SCAN+rVV10. Its own record lists doubts.", "r²SCAN+rVV10": 1.52, "PBEsol": 0.63}, {"member": "3 atoms", "note": "Its flat form's atoms differ in height by 1.2 Å, so that form isn't a level layer. A reacted structure lies 3.4 eV lower in r²SCAN+rVV10. Its own record lists doubts.", "r²SCAN+rVV10": 2.76, "PBEsol": 2.82}, {"member": "4 atoms", "note": "A reacted structure lies 3.2 eV lower in r²SCAN+rVV10. Its own record lists doubts.", "r²SCAN+rVV10": 3.19, "PBEsol": 2.85}, {"member": "5 atoms", "note": "Its flat form's atoms differ in height by 1.2 Å, so that form isn't a level layer. A reacted structure lies 2.4 eV lower in r²SCAN+rVV10. Its own record lists doubts.", "r²SCAN+rVV10": 4.08, "PBEsol": 4.03}, {"member": "6 atoms", "note": "A reacted structure lies 2.8 eV lower in r²SCAN+rVV10. Its own record lists doubts.", "r²SCAN+rVV10": 4.08, "PBEsol": 3.97}], "agreement": {"margin": 0.05, "PBEsol against r²SCAN+rVV10": {"on_each_member's_sign": {"agree": 5, "disagree": 0}, "on_each_pair's_order": {"agree": 8, "disagree": 0, "too_close_to_tell": 2}, "mean_difference": -0.266, "mean_absolute_difference_as_percent_of_the_mean_size": 9.3, "mean_absolute_difference_in_changes_between_members_as_percent_of_their_mean_size": 34.0}}}, {"quantity": "energy per atom over the bulk metal, in eV", "methods_and_checks": ["Slab DFT in our DFT code, on the lowest flat and heaped clusters that a search with learned potentials and DFT found. Each semilocal method relaxed those, and any hybrid's or VASP's values are single points. A positive binding is a gain. One that breaks or much stretches a bond of the slab counts as reacted, and is used only where no other was found, or where most clusters react. A cluster is heaped if an atom sits on top of others, or stands over 1.2 Å above one and clearly further from the slab, so an upright one counts. Any other is called flat, and can be tilted, puckered or even three-dimensional. Either may be a saddle. This method missed our own marks against measurements. In r²SCAN+rVV10, dimers' binding on metals had a median error of 47% (0.09 eV; always guessing the measured median gives 34%), too strong in 6 of 14, with the right sign in 10 of 11 changes over 0.1 eV. Lone atoms' binding, nearly all on metals, had a median error of 26% (0.53 eV; always guessing the measured median gives 15%), too strong in 21 of 26, with the right sign in 48 of 62 changes over 0.1 eV. Whether the flat cluster of six is the lower gave the observed wetting in 50 of 59 pairs, and wrongly said 'wets' in 9 and 'does not wet' in 0, while guessing that metals alone are wetted gets 50. No nitride, silica or passivated face was among these. The search can miss a form's lowest cluster, and the slab, its mesh or a sheet's cell can be too small. A search of twice the effort from another seed, on 25 random pairs whose surface mostly stays intact, ended over 0.1 eV lower for 8 of 129 structures and as much higher for 1 (by at most 1.2 eV, or 11% of that one's binding against free atoms). It found 6 forms that the first hadn't, and missed 3. With a denser mesh (and a metal one layer thicker) or a wider sheet, the binding per atom of 12 clusters of four against free atoms moved by at most 0.09 eV (2%). Heaped less flat moved by at most 0.11 eV (10% of its mean size), but for one case whose new search missed the lowest heap, by 2.0 eV."], "members": [{"member": "2 atoms", "note": "A reacted structure lies 3.3 eV lower in r²SCAN+rVV10. Its own record lists doubts.", "r²SCAN+rVV10": 5.08, "RPBE": 4.76, "PBEsol": 5.17}, {"member": "3 atoms", "note": "Its flat form's atoms differ in height by 1.2 Å, so that form isn't a level layer. A reacted structure lies 3.4 eV lower in r²SCAN+rVV10. Its own record lists doubts.", "r²SCAN+rVV10": 4.41, "RPBE": 3.97, "PBEsol": 4.34}, {"member": "4 atoms", "note": "A reacted structure lies 3.2 eV lower in r²SCAN+rVV10. Its own record lists doubts.", "r²SCAN+rVV10": 3.97, "RPBE": 3.51, "PBEsol": 3.91}, {"member": "5 atoms", "note": "Its flat form's atoms differ in height by 1.2 Å, so that form isn't a level layer. A reacted structure lies 2.4 eV lower in r²SCAN+rVV10. Its own record lists doubts.", "r²SCAN+rVV10": 3.52, "RPBE": 3.16, "PBEsol": 3.42}, {"member": "6 atoms", "note": "A reacted structure lies 2.8 eV lower in r²SCAN+rVV10. Its own record lists doubts.", "r²SCAN+rVV10": 3.23, "RPBE": 2.88, "PBEsol": 3.1}], "agreement": {"margin": 0.04, "all methods": {"on_each_member's_sign": {"agree": 5, "disagree": 0}, "on_each_pair's_order": {"agree": 10, "disagree": 0}}, "RPBE against r²SCAN+rVV10": {"on_each_member's_sign": {"agree": 5, "disagree": 0}, "on_each_pair's_order": {"agree": 10, "disagree": 0}, "mean_difference": -0.386, "mean_absolute_difference_as_percent_of_the_mean_size": 9.5, "mean_absolute_difference_in_changes_between_members_as_percent_of_their_mean_size": 8.1}, "PBEsol against r²SCAN+rVV10": {"on_each_member's_sign": {"agree": 5, "disagree": 0}, "on_each_pair's_order": {"agree": 10, "disagree": 0}, "mean_difference": -0.054, "mean_absolute_difference_as_percent_of_the_mean_size": 2.2, "mean_absolute_difference_in_changes_between_members_as_percent_of_their_mean_size": 10.5}}}]}